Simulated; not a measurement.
{"property": "how strain changes a point defect's energies", "host": "rock-salt MgO", "formula": "MgO", "defect": "Nb on a site of Mg", "symbol": "Nb_Mg", "method": "Plane-wave PAW DFT, in a supercell of 160 sites with one k-point away from Γ, Gaussian smearing of 0.01 eV and no symmetry, at 0 K and without vibrations, dispersion or spin–orbit coupling. Each charge starts from its own lowest site, structure and spin, which a search of many sites, rebonded shapes and random moves had found in r²SCAN and HSE06, without strain. HSE06 relaxed the atoms to 0.005 eV/Å without strain, and to 0.01 at each strain of the series. DD-r²SCAN and r²SCAN each moved the atoms again, without strain. Each method has its own lattice and elastic constants, and its cutoff's middle is 510 eV in HSE06, 570 eV in DD-r²SCAN and 570 eV in r²SCAN. DD-r²SCAN is a dielectric-dependent global hybrid on r²SCAN, whose 33.3% of exact exchange is the inverse of r²SCAN's optical permittivity. G₀W₀ gives only the slope of the host's gap, on r²SCAN's orbitals and lattice and among 6×6×6 k-points. Each relaxed cell was searched for lower electronic states, with an open shell's net spin held. A strained one starts from the unstrained structure and magnetic order, so another form may come lower under strain. Dipoles come from the stress less the perfect supercell's, averaged over the defect's own symmetry. Charged formation energies have Kumagai and Oba's correction, with r²SCAN's static permittivity and its slope in the strain. Their dipoles take the band edge's own slope, in place of the program's estimated offset.", "known_error": "Against measurements, and as a share of their mean size, HSE06 missed the volumes of 12 dopants in Si, Ge, GaAs and diamond by 20% on average, the pressure shifts of 16 levels in Si, Ge, GaAs and InP by 19%, and the traceless dipoles of 6 defects in Si and diamond by 26%, with every clear sign right. Most of those levels' shifts are largely the band's own. No other host was checked, and so no oxide or nitride.", "definitions": "Strain and stress are positive in tension. The conventional cell's a lies along x and its b in the plane of x and y, and tensors are listed as xx, yy, zz, yz, xz and xy. The elastic dipole is minus the formation energy's slope in the strain, with the atoms' chemical potentials fixed. The relaxation volume is that energy's slope in the pressure, where 1 Å³ is 6.24 meV/GPa. It's the crystal's change of volume at a fixed number of sites. An atom's listed neighbours are only its nearest, and may leave out bonds that are over about a tenth longer. A charged defect's values depend on where its electrons go, and have the Fermi level tied to the valence band's top unless they name the conduction band. Where a strain splits either edge, dipoles and slopes take its mean, while the series takes the highest valence state and the lowest conduction one. Under biaxial strain the crystal is a film on the named plane with a free face, and under uniaxial stress a bar along the named direction with free sides, both by linear elasticity. Slopes are for the printed orientation under each equivalent plane or direction. The series takes at each sign the one that lowers the energy most, as if the defect could turn. Each charge is oriented and turned by itself, so the difference of two charges' printed slopes needn't be a level's.", "notes": ["By the search it can also take the charge 0, at which it wasn't strained.", "All the methods share a supercell and k-point that needn't have the host's symmetry. Where an unpaired electron has nearly equal orbitals to choose from, that can pick one or turn the dipole.", "In HSE06 the correction for the charge's images gives +5 Å³ of the relaxation volume of the charge +3, which is less sure for that."], "host_crystal": {"space_group": "Fm-3m", "a_b_c_Å": {"HSE06": [4.202, 4.202, 4.202], "DD-r²SCAN": [4.166, 4.166, 4.166], "r²SCAN": [4.204, 4.204, 4.204]}, "volume_per_atom_Å3": {"HSE06": 9.27, "DD-r²SCAN": 9.04, "r²SCAN": 9.29}, "bulk_modulus_GPa": {"HSE06": 167, "DD-r²SCAN": 181, "r²SCAN": 167}, "elastic_constants_in_HSE06_GPa": {"C11": 306, "C12": 97, "C44": 155}, "band_gap_eV": {"HSE06": 6.55, "DD-r²SCAN": 8.94, "r²SCAN": 5.69}, "gap_under_pressure_meV_per_GPa": {"HSE06": 64.5, "DD-r²SCAN": 64.7, "r²SCAN": 61.2, "G₀W₀": 73.0}, "dipole_to_add_per_unit_charge_for_the_conduction_band_in_HSE06_eV": [10.8, 10.8, 10.8, 0.0, 0.0, 0.0]}, "states": [{"charge": 3, "net_spin_μB": 0, "structure_in_HSE06": {"point_group_within_0.1_Å": "m-3m", "in_words": "One Nb has 6 O at 1.98 Å, and lies on a site of Mg, which in the perfect crystal has 6 neighbours at a mean 2.10 Å.", "nearest_atoms_Å": ["Nb 0.00 0.00 0.00", "O -1.98 0.00 0.00", "O 0.00 1.98 0.00", "O 0.00 0.00 -1.98", "O 0.00 0.00 1.98", "O 0.00 -1.98 0.00", "O 1.98 0.00 0.00"]}, "Bader_charges_and_volumes_in_HSE06": "Nb +2.91 e and 8.4 Å³; the perfect host's Mg +1.74 e and 4.5 Å³; the perfect host's O -1.74 e and 14.1 Å³", "elastic_dipole_eV": {"HSE06": [12.1, 12.1, 12.1, 0.0, 0.0, 0.0], "DD-r²SCAN": [12.8, 12.8, 12.8, 0.0, 0.0, 0.0], "r²SCAN": [12.8, 12.8, 12.8, 0.0, 0.0, 0.0]}, "relaxation_volume_Å3": {"HSE06": 11.7, "DD-r²SCAN": 11.4, "r²SCAN": 12.3}, "relaxation_volume_with_the_Fermi_level_at_the_conduction_band_Å3": {"HSE06": 42.7, "DD-r²SCAN": 42.5, "r²SCAN": 41.7}, "slopes_of_the_formation_energy": {"meV_per_%_of_biaxial_strain": {"(0 0 1), (0 1 0), (1 0 0)": {"HSE06": -166, "DD-r²SCAN": -180, "r²SCAN": -178}}, "meV_per_%_of_strain_under_uniaxial_stress": {"[1 1 0], [1 -1 0], [1 0 -1], [0 1 1], [1 0 1], [0 1 -1]": {"HSE06": -79, "DD-r²SCAN": -84, "r²SCAN": -84}}}}, {"charge": 2, "net_spin_μB": 1, "structure_in_HSE06": {"point_group_within_0.04_Å": "4/mmm", "in_words": "One Nb has 6 O at 2.00 to 2.08 Å, and lies on a site of Mg, which in the perfect crystal has 6 neighbours at a mean 2.10 Å. The largest moments, in μB, are 0.74 on Nb.", "nearest_atoms_Å": ["Nb 0.00 0.00 0.00", "O 0.00 2.00 0.00", "O 0.00 -2.00 0.00", "O 0.00 0.00 2.08", "O -2.08 0.00 0.00", "O 0.00 0.00 -2.08", "O 2.08 0.00 0.00"]}, "Bader_charges_and_volumes_in_HSE06": "Nb +2.47 e and 9.8 Å³", "elastic_dipole_eV": {"HSE06": [9.0, 7.1, 9.0, 0.0, 0.0, 0.0], "DD-r²SCAN": [9.9, 7.8, 9.9, 0.0, 0.0, 0.0], "r²SCAN": [9.6, 7.6, 9.6, 0.0, 0.0, 0.0]}, "relaxation_volume_Å3": {"HSE06": 8.0, "DD-r²SCAN": 8.1, "r²SCAN": 8.6}, "relaxation_volume_with_the_Fermi_level_at_the_conduction_band_Å3": {"HSE06": 28.7, "DD-r²SCAN": 28.9, "r²SCAN": 28.2}, "slopes_of_the_formation_energy": {"meV_per_%_of_biaxial_strain": {"(0 0 1), (1 0 0)": {"HSE06": -103, "DD-r²SCAN": -117, "r²SCAN": -113}, "(0 1 0)": {"HSE06": -134, "DD-r²SCAN": -151, "r²SCAN": -146}}, "meV_per_%_of_strain_under_uniaxial_stress": {"[1 1 0], [1 -1 0], [0 1 1], [0 1 -1]": {"HSE06": -49, "DD-r²SCAN": -55, "r²SCAN": -54}, "[1 0 -1], [1 0 1]": {"HSE06": -64, "DD-r²SCAN": -71, "r²SCAN": -69}}}}, {"charge": 1, "net_spin_μB": 2, "structure_in_HSE06": {"point_group_within_0.04_Å": "4/mmm", "in_words": "One Nb has 6 O at 2.11 to 2.18 Å and 12 Mg at 3.02 to 3.04 Å, and lies on a site of Mg, which in the perfect crystal has 6 neighbours at a mean 2.10 Å. The largest moments, in μB, are 1.47 on Nb.", "nearest_atoms_Å": ["Nb 0.00 0.00 0.00", "O 0.00 -2.11 0.00", "O 2.11 0.00 0.00", "O -2.11 0.00 0.00", "O 0.00 2.11 0.00", "O 0.00 0.00 -2.18", "O 0.00 0.00 2.18", "Mg -2.13 0.00 2.15", "Mg 0.00 2.13 2.15", "Mg 0.00 -2.13 -2.15", "Mg 2.13 0.00 -2.15", "Mg -2.12 0.00 -2.15", "Mg 0.00 2.13 -2.15", "Mg 0.00 -2.13 2.15", "Mg 2.13 0.00 2.15", "Mg -2.15 2.15 0.00", "Mg 2.15 2.15 0.00", "Mg -2.15 -2.15 0.00", "Mg 2.15 -2.15 0.00"]}, "Bader_charges_and_volumes_in_HSE06": "Nb +1.97 e and 11.5 Å³", "elastic_dipole_eV": {"HSE06": [6.1, 6.1, 8.4, 0.0, 0.0, 0.0], "DD-r²SCAN": [7.1, 7.1, 9.6, 0.0, 0.0, 0.0], "r²SCAN": [6.6, 6.6, 9.0, 0.0, 0.0, 0.0]}, "relaxation_volume_Å3": {"HSE06": 6.6, "DD-r²SCAN": 7.0, "r²SCAN": 7.1}, "relaxation_volume_with_the_Fermi_level_at_the_conduction_band_Å3": {"HSE06": 16.9, "DD-r²SCAN": 17.4, "r²SCAN": 16.9}, "slopes_of_the_formation_energy": {"meV_per_%_of_biaxial_strain": {"(0 0 1)": {"HSE06": -69, "DD-r²SCAN": -85, "r²SCAN": -76}, "(0 1 0), (1 0 0)": {"HSE06": -106, "DD-r²SCAN": -124, "r²SCAN": -115}}, "meV_per_%_of_strain_under_uniaxial_stress": {"[1 1 0], [1 -1 0]": {"HSE06": -33, "DD-r²SCAN": -40, "r²SCAN": -36}, "[1 0 -1], [0 1 1], [1 0 1], [0 1 -1]": {"HSE06": -51, "DD-r²SCAN": -58, "r²SCAN": -55}}}}], "levels": [{"transition": "(+3/+2)", "above_the_valence_band_eV": {"HSE06": 2.67, "DD-r²SCAN": 3.49, "r²SCAN": 2.0}, "growth_of_its_distance_from_the_valence_band_meV_per_GPa": {"HSE06": -23, "DD-r²SCAN": -20, "r²SCAN": -23}, "growth_of_its_distance_from_the_conduction_band_meV_per_GPa": {"HSE06": 87, "DD-r²SCAN": 85, "r²SCAN": 84}}, {"transition": "(+2/+1)", "above_the_valence_band_eV": {"HSE06": 3.64, "DD-r²SCAN": 4.56, "r²SCAN": 2.89}, "growth_of_its_distance_from_the_valence_band_meV_per_GPa": {"HSE06": -9, "DD-r²SCAN": -7, "r²SCAN": -9}, "growth_of_its_distance_from_the_conduction_band_meV_per_GPa": {"HSE06": 73, "DD-r²SCAN": 72, "r²SCAN": 71}}], "agreement_of_the_methods": "Each of the defect's volumes and slopes has 3 methods. Of the 20 that aren't close to zero, they agree on every sign, and their range is a median 9% of the largest size. They agree on the order of the charges' volumes.", "series_in_HSE06": {"hydrostatic_pressure": {"volume_change_%": [-1.5, 0.0, 1.5], "pressure_GPa": [2.59, 0.0, -2.42], "band_gap_eV": [6.718, 6.554, 6.395], "charge_+3": {"change_in_formation_energy_meV": [183, 0, -178], "the_same_at_the_conduction_band_meV": [674, 0, -656], "mean_distance_from_Nb_to_its_6_nearest_O_Å": [1.979, 1.983, 1.986]}, "charge_+2": {"change_in_formation_energy_meV": [128, 0, -122], "the_same_at_the_conduction_band_meV": [455, 0, -440], "mean_distance_from_Nb_to_its_6_nearest_O_Å": [2.05, 2.055, 2.061]}, "charge_+1": {"change_in_formation_energy_meV": [106, 0, -100], "the_same_at_the_conduction_band_meV": [270, 0, -259], "mean_distance_from_Nb_to_its_6_nearest_O_Å": [2.125, 2.132, 2.14]}, "(+3/+2)_above_the_valence_band_eV": [2.612, 2.668, 2.724], "(+2/+1)_above_the_valence_band_eV": [3.618, 3.64, 3.661]}, "biaxial_strain_on_(0 0 1)_unless_another_is_named": {"strain_%": [-2.0, -1.0, 0.0, 1.0, 2.0], "stress_GPa": [-7.76, -3.63, 0.0, 3.2, 6.02], "volume_change_per_unit_strain": 1.36, "band_gap_eV": [6.792, 6.671, 6.554, 6.392, 6.232], "rise_of_the_valence_top_beyond_its_mean_slope_meV": [51, 29, 0, 15, 28], "charge_+3": {"change_in_formation_energy_meV": [476, 249, 0, -123, -256], "the_same_at_the_conduction_band_meV": [1189, 599, 0, -610, -1223], "mean_distance_from_Nb_to_its_6_nearest_O_Å": [1.975, 1.979, 1.983, 1.986, 1.988]}, "charge_+2": {"plane": ["(0 0 1)", "(0 0 1)", null, "(0 1 0)", "(0 1 0)"], "change_in_formation_energy_meV": [323, 164, 0, -101, -202], "the_same_at_the_conduction_band_meV": [798, 397, 0, -426, -846], "mean_distance_from_Nb_to_its_6_nearest_O_Å": [2.046, 2.051, 2.055, 2.062, 2.067]}, "charge_+1": {"plane": ["(0 0 1)", "(0 0 1)", null, "(0 1 0)", "(0 1 0)"], "change_in_formation_energy_meV": [221, 105, 0, -84, -156], "the_same_at_the_conduction_band_meV": [458, 222, 0, -246, -479], "mean_distance_from_Nb_to_its_6_nearest_O_Å": [2.121, 2.127, 2.132, 2.139, 2.147]}, "(+3/+2)_above_the_valence_band_eV": [2.514, 2.583, 2.668, 2.69, 2.722], "(+2/+1)_above_the_valence_band_eV": [3.538, 3.581, 3.64, 3.657, 3.685]}, "uniaxial_stress_along_[1 1 0]_unless_another_is_named": {"strain_%": [-1.0, 0.0, 1.0], "stress_GPa": [-3.36, 0.0, 3.15], "volume_change_per_unit_strain": 0.65, "band_gap_eV": [6.59, 6.554, 6.438], "rise_of_the_valence_top_beyond_its_mean_slope_meV": [33, 0, 45], "charge_+3": {"change_in_formation_energy_meV": [175, 0, 57], "the_same_at_the_conduction_band_meV": [282, 0, -292], "mean_distance_from_Nb_to_its_6_nearest_O_Å": [1.981, 1.983, 1.984]}, "charge_+2": {"direction": ["[1 1 0]", null, "[1 0 -1]"], "change_in_formation_energy_meV": [115, 0, 27], "the_same_at_the_conduction_band_meV": [186, 0, -206], "mean_distance_from_Nb_to_its_6_nearest_O_Å": [2.053, 2.055, 2.058]}, "charge_+1": {"direction": ["[1 1 0]", null, "[1 0 -1]"], "change_in_formation_energy_meV": [68, 0, -5], "the_same_at_the_conduction_band_meV": [103, 0, -122], "mean_distance_from_Nb_to_its_6_nearest_O_Å": [2.13, 2.132, 2.136]}, "(+3/+2)_above_the_valence_band_eV": [2.608, 2.668, 2.638], "(+2/+1)_above_the_valence_band_eV": [3.592, 3.64, 3.608]}}, "run_times": ["HSE06 relaxation and search for lower states of the perfect supercell, in the DFT code (160 atoms): 27 s on one H100.", "HSE06 relaxation and search for lower states, in the DFT code, 3 runs (160 atoms): 34 to 84 s each on one H100.", "HSE06 relaxations and searches for lower states under strain of the perfect supercell, in the DFT code (160 atoms): 40 s on one H100.", "HSE06 relaxations and searches for lower states under strain of the perfect supercell, in the DFT code, 4 runs (160 atoms): 38 to 82 s each on one H200.", "HSE06 relaxations and searches for lower states under strain, in the DFT code, 3 runs (160 atoms): 156 to 290 s each on one H100.", "DD-r²SCAN relaxation and search for lower states of the perfect supercell, in the DFT code (160 atoms): 33 s on one H200.", "DD-r²SCAN relaxation and search for lower states, in the DFT code, 3 runs (160 atoms): 38 to 87 s each on one H100.", "r²SCAN relaxation and search for lower states of the perfect supercell, in the DFT code (160 atoms): 104 s on 8 vCPUs (AMD EPYC).", "r²SCAN relaxation and search for lower states, in the DFT code, 3 runs (160 atoms): 805 to 944 s each on 8 vCPUs (Intel Xeon)."]}